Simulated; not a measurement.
{"material": "P-3m1 GeSb₄Te₇(0001) on I-42d CuAlTe₂(110)", "family": "junctions of semiconductors and insulators", "design": {"substrate": "CuAlTe2", "film": "GeSb4Te7", "fit": 1}, "method": "Our DFT code. r²SCAN+rVV10 with PAW at 480 eV and a dipole correction, on two stoichiometric slabs that meet at one interface, in vacuum. A metal's slab is about 12 Å thick, and another's about 18 to 22 Å, or less in the densest crystals. The learned potential PET-MAD, with D3, thins the strained film, relaxes each slab's far face, and searches the placings of a few stored endings. It moves a magnetic metal, and some other magnets, only as a whole, and those thin as a usual metal does. For up to three pairs of endings, DFT then relaxes up to 6 Å on each side of the interface, with the rest of the film rigid, and the same atoms of each slab alone. The values are those of the pair with the highest work of separation less the cost of its two cuts, which is the potential's less what the bare slabs gain in DFT. Band edges are the unstrained bulk crystals' in HSE06, plus spin–orbit shifts from r²SCAN in VASP where an element is as heavy as Cu (in a magnet, only with Se, Br, Te or I). They are lined up by the atoms' potentials in each slab's middle, and followed to the interface along any field there. Where a metal's carriers enter r²SCAN's own bands, they are read just behind the relaxed atoms. The crystals were relaxed once beforehand in VASP's r²SCAN+rVV10, and PET-MAD ranked their faces.", "check_against_measurements": {"summary": "The valence offsets were compared with published measurements on 103 pairs, whatever face was measured, and the conduction offsets on 40, many of them derived from measured gaps. They were 0.91 and 0.93 eV off (root mean square). Half of the valence offsets were within 0.38 eV, but 19 missed by over 1 eV, and the worst by 3.9 eV. Sorted afterwards, those with a face that is said to be made neutral by a partly filled plane, or with a warning of a field, did no better than predicting no change, and those with a gap of over 6 eV were about 1.2 eV off. The work and the dipole are unchecked. About a fifth of the library was added after this comparison: most of its magnets, ordered alloys and semimetals, every crystal of over 24 atoms, and those with Pr, Nd or a noble gas.", "properties": {"valence offset": {"bar": "missed, with a mean error in a change of 0.92 eV, against a bar of 0.35 and 1.76 for predicting no change", "least_change_taken_as_resolved": "0.95 eV"}, "conduction offset": {"bar": "missed, with a mean error in a change of 0.70 eV, against a bar of 0.35 and 1.42 for predicting no change", "least_change_taken_as_resolved": "0.95 eV"}}}, "known_limit": "Our DFT code often warns that a k-mesh, which is shifted off Γ, lacks the crystal's symmetry. For 107 bulk crystals with that warning, the HSE06 gaps were within 0.1 eV of VASP's. Its effect on the slabs is untested.", "no_result": "The band edges of bulk GeSb₄Te₇ couldn't be calculated, so no DFT was run on the interface. The electrons did not reach self-consistency.", "run_times": ["structure search with the learned potential PET-MAD and D3 (228 atoms): 451 s on 16 vCPUs (AMD EPYC).", "r²SCAN+rVV10 potentials and edges of a bulk crystal in our DFT code, 2 runs (8 to 12 atoms): 8 to 17 s each on 16 vCPUs (AMD EPYC).", "HSE06 band edges of a bulk crystal in our DFT code, 2 runs (8 to 12 atoms): 17 to 36 s each on 16 vCPUs (AMD EPYC)."]}